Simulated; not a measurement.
{"series": "Guests at the Σ11 (113)[1-10] symmetric tilt boundary of Au (fcc)", "what_changes": "the guest", "about": "These values are gathered from the members' own records, and the series may have further members that aren't given here. A pair of members is compared in the methods that have both. The methods disagree on it if two put it in opposite orders, each by more than any stated margin, and it's otherwise too close to tell if one is within that margin. Signs are counted likewise. A percentage is null where the mean size is within the margin. Agreement between methods doesn't show that they're right.", "quantities": [{"quantity": "segregation energy, in eV: the guest's lowest form at the boundary less its lowest in the bulk, so negative where it's bound", "methods_and_checks": ["r²SCAN relaxations, from a learned potential's search, with the other methods as single points on those structures, scaled to their own lattices. They're at 0 K, with one guest in a small periodic cell. In our tests on 14 cases in metals, twice the area moved the lowest segregation energy by 0.04 eV on average (6% of the mean size, and at most 0.20 eV), and the change in the work of separation by 0.05 eV on average (5% of the mean size, and at most 0.39 eV). Harder searches on other potentials found a form over 0.05 eV lower, in the bulk or at the boundary, in none of 40 random cases, and on the faces in 1 of 40. This sort missed its lab check, of segregation energies in metals. Differences between guests' enthalpies in one metal were off by 0.43 eV, or 139% of their measured size. The median of three of our higher-energy boundaries stood for a polycrystal. Ours is the lowest site's energy at 0 K, while a measurement is made hot, and averages over many sites."], "members": [{"member": "H", "r²SCAN": -0.24, "PBEsol": -0.23, "RPBE": -0.21}, {"member": "B", "r²SCAN": -0.41, "PBEsol": -0.55, "RPBE": -0.29}, {"member": "C", "r²SCAN": -0.55, "PBEsol": -0.72, "RPBE": -0.43}, {"member": "N", "r²SCAN": -0.36, "PBEsol": -0.5, "RPBE": -0.26}, {"member": "O", "r²SCAN": -0.32, "PBEsol": -0.46, "RPBE": -0.25}, {"member": "F", "r²SCAN": -0.12, "PBEsol": -0.16, "RPBE": -0.16}, {"member": "Al", "r²SCAN": -0.12, "PBEsol": -0.13, "RPBE": -0.12}, {"member": "S", "r²SCAN": -0.3, "PBEsol": -0.35, "RPBE": -0.27}, {"member": "Cl", "r²SCAN": -0.36, "PBEsol": -0.36, "RPBE": -0.34}], "agreement": {"margin": 0.05, "all methods": {"on_each_member's_sign": {"agree": 9, "disagree": 0}, "on_each_pair's_order": {"agree": 22, "disagree": 2, "too_close_to_tell": 12}}, "PBEsol against r²SCAN": {"on_each_member's_sign": {"agree": 9, "disagree": 0}, "on_each_pair's_order": {"agree": 28, "disagree": 0, "too_close_to_tell": 8}, "mean_difference": -0.0756, "mean_absolute_difference_as_percent_of_the_mean_size": 25.2, "mean_absolute_difference_in_changes_between_members_as_percent_of_their_mean_size": 51.9}, "RPBE against r²SCAN": {"on_each_member's_sign": {"agree": 9, "disagree": 0}, "on_each_pair's_order": {"agree": 23, "disagree": 0, "too_close_to_tell": 13}, "mean_difference": 0.05, "mean_absolute_difference_as_percent_of_the_mean_size": 19.1, "mean_absolute_difference_in_changes_between_members_as_percent_of_their_mean_size": 41.5}}}, {"quantity": "change in the ideal work of separation, in eV for each guest, when the boundary is parted into two free faces, with the guest in its lowest form on or just under either face", "methods_and_checks": ["r²SCAN relaxations, from a learned potential's search, with the other methods as single points on those structures, scaled to their own lattices. They're at 0 K, with one guest in a small periodic cell. In our tests on 14 cases in metals, twice the area moved the lowest segregation energy by 0.04 eV on average (6% of the mean size, and at most 0.20 eV), and the change in the work of separation by 0.05 eV on average (5% of the mean size, and at most 0.39 eV). Harder searches on other potentials found a form over 0.05 eV lower, in the bulk or at the boundary, in none of 40 random cases, and on the faces in 1 of 40. This sort passed its lab check, of the sign of a guest's effect on cohesion in metals. Most of those measurements are loose, and the size of the change is unchecked."], "members": [{"member": "H", "r²SCAN": -0.7, "PBEsol": -0.72, "RPBE": -0.6}, {"member": "B", "r²SCAN": -0.54, "PBEsol": -0.29, "RPBE": -0.48}, {"member": "C", "r²SCAN": -0.68, "PBEsol": -0.5, "RPBE": -0.64}, {"member": "N", "r²SCAN": -0.77, "PBEsol": -0.78, "RPBE": -0.92}, {"member": "O", "r²SCAN": -0.87, "PBEsol": -1.2, "RPBE": -1.01}, {"member": "F", "r²SCAN": -1.07, "PBEsol": -1.34, "RPBE": -1.07}, {"member": "Al", "note": "A form on the faces that relaxed about 0.1 eV lower isn't counted, since in it the host slid or rebuilt.", "r²SCAN": -0.14, "PBEsol": -0.1, "RPBE": -0.11}, {"member": "S", "r²SCAN": -1.67, "PBEsol": -1.69, "RPBE": -1.53}, {"member": "Cl", "r²SCAN": -2.22, "PBEsol": -2.41, "RPBE": -2.11}], "agreement": {"margin": 0.05, "all methods": {"on_each_member's_sign": {"agree": 9, "disagree": 0}, "on_each_pair's_order": {"agree": 35, "disagree": 0, "too_close_to_tell": 1}}, "PBEsol against r²SCAN": {"on_each_member's_sign": {"agree": 9, "disagree": 0}, "on_each_pair's_order": {"agree": 35, "disagree": 0, "too_close_to_tell": 1}, "mean_difference": -0.0411, "mean_absolute_difference_as_percent_of_the_mean_size": 15.1, "mean_absolute_difference_in_changes_between_members_as_percent_of_their_mean_size": 32.7}, "RPBE against r²SCAN": {"on_each_member's_sign": {"agree": 9, "disagree": 0}, "on_each_pair's_order": {"agree": 35, "disagree": 0, "too_close_to_tell": 1}, "mean_difference": 0.0211, "mean_absolute_difference_as_percent_of_the_mean_size": 8.9, "mean_absolute_difference_in_changes_between_members_as_percent_of_their_mean_size": 16.9}}}]}